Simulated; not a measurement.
{"series": "Clusters of 6 atoms on Mo(110), with half a layer of O in threefold hollows (2×1)", "what_changes": "the metal", "about": "These values are gathered from the members' own records, and the series may have further members that aren't given here. A pair of members is compared in the methods that have both. The methods disagree on it if two put it in opposite orders, each by more than any stated margin, and it's otherwise too close to tell if one is within that margin. Signs are counted likewise. A percentage is null where the mean size is within the margin. Agreement between methods doesn't show that they're right.", "quantities": [{"quantity": "heaped less flat, for the whole cluster (positive if flat is lower), in eV", "methods_and_checks": ["Slab DFT in our DFT code, on the lowest flat and heaped clusters that a search with learned potentials and DFT found. Each semilocal method relaxed those, and any hybrid's or VASP's values are single points. A positive binding is a gain. One that breaks or much stretches a bond of the slab counts as reacted, and is used only where no other was found, or where most clusters react. A cluster is heaped if an atom sits on top of others, or stands over 1.2 Å above one and clearly further from the slab, so an upright one counts. Any other is called flat, and can be tilted, puckered or even three-dimensional. Either may be a saddle. This method missed our own marks against measurements. In r²SCAN+rVV10, dimers' binding on metals had a median error of 47% (0.09 eV; always guessing the measured median gives 34%), too strong in 6 of 14, with the right sign in 10 of 11 changes over 0.1 eV. Lone atoms' binding, nearly all on metals, had a median error of 26% (0.53 eV; always guessing the measured median gives 15%), too strong in 21 of 26, with the right sign in 48 of 62 changes over 0.1 eV. Whether the flat cluster of six is the lower gave the observed wetting in 50 of 59 pairs, and wrongly said 'wets' in 9 and 'does not wet' in 0, while guessing that metals alone are wetted gets 50. No nitride, silica or passivated face was among these. The search can miss a form's lowest cluster, and the slab, its mesh or a sheet's cell can be too small. A search of twice the effort from another seed, on 25 random pairs whose surface mostly stays intact, ended over 0.1 eV lower for 8 of 129 structures and as much higher for 1 (by at most 1.2 eV, or 11% of that one's binding against free atoms). It found 6 forms that the first hadn't, and missed 3. With a denser mesh (and a metal one layer thicker) or a wider sheet, the binding per atom of 12 clusters of four against free atoms moved by at most 0.09 eV (2%). Heaped less flat moved by at most 0.11 eV (10% of its mean size), but for one case whose new search missed the lowest heap, by 2.0 eV."], "members": [{"member": "Ag", "note": "Its flat form's atoms differ in height by 1.1 Å, so that form isn't a level layer. Its own record lists doubts.", "r²SCAN+rVV10": 0.01, "RPBE": -0.25, "PBEsol": -0.04}, {"member": "Bi", "note": "Its flat form's atoms differ in height by 1.4 Å, so that form isn't a level layer. Its own record lists doubts.", "r²SCAN+rVV10": 0.47, "PBEsol": 0.5}, {"member": "Cu", "note": "Its own record lists doubts.", "r²SCAN+rVV10": 0.26, "RPBE": -0.19, "PBEsol": 0.17}, {"member": "In", "note": "Its own record lists doubts.", "r²SCAN+rVV10": 0.61, "PBEsol": 0.45}, {"member": "Sn", "note": "A reacted structure lies 1.9 eV lower in r²SCAN+rVV10. Its own record lists doubts.", "r²SCAN+rVV10": 0.56, "RPBE": 0.22, "PBEsol": 0.45}, {"member": "Zn", "note": "Its flat form's atoms differ in height by 0.9 Å, so that form isn't a level layer. Its own record lists doubts.", "r²SCAN+rVV10": 0.16, "RPBE": 0.11, "PBEsol": 0.22}], "agreement": {"margin": 0.05, "all methods": {"on_each_member's_sign": {"agree": 4, "disagree": 1, "too_close_to_tell": 1}, "on_each_pair's_order": {"agree": 11, "disagree": 1, "too_close_to_tell": 3}}, "PBEsol against r²SCAN+rVV10": {"on_each_member's_sign": {"agree": 5, "disagree": 0, "too_close_to_tell": 1}, "on_each_pair's_order": {"agree": 11, "disagree": 0, "too_close_to_tell": 4}, "mean_difference": -0.0533, "mean_absolute_difference_as_percent_of_the_mean_size": 24.2, "mean_absolute_difference_in_changes_between_members_as_percent_of_their_mean_size": 35.4}, "RPBE against r²SCAN+rVV10": {"on_each_member's_sign": {"agree": 2, "disagree": 1, "too_close_to_tell": 1}, "on_each_pair's_order": {"agree": 5, "disagree": 1}, "mean_difference": -0.275, "mean_absolute_difference_as_percent_of_the_mean_size": 111.1, "mean_absolute_difference_in_changes_between_members_as_percent_of_their_mean_size": 73.1}}}, {"quantity": "binding per atom, against lone adatoms, in eV", "methods_and_checks": ["Slab DFT in our DFT code, on the lowest flat and heaped clusters that a search with learned potentials and DFT found. Each semilocal method relaxed those, and any hybrid's or VASP's values are single points. A positive binding is a gain. One that breaks or much stretches a bond of the slab counts as reacted, and is used only where no other was found, or where most clusters react. A cluster is heaped if an atom sits on top of others, or stands over 1.2 Å above one and clearly further from the slab, so an upright one counts. Any other is called flat, and can be tilted, puckered or even three-dimensional. Either may be a saddle. This method missed our own marks against measurements. In r²SCAN+rVV10, dimers' binding on metals had a median error of 47% (0.09 eV; always guessing the measured median gives 34%), too strong in 6 of 14, with the right sign in 10 of 11 changes over 0.1 eV. Lone atoms' binding, nearly all on metals, had a median error of 26% (0.53 eV; always guessing the measured median gives 15%), too strong in 21 of 26, with the right sign in 48 of 62 changes over 0.1 eV. Whether the flat cluster of six is the lower gave the observed wetting in 50 of 59 pairs, and wrongly said 'wets' in 9 and 'does not wet' in 0, while guessing that metals alone are wetted gets 50. No nitride, silica or passivated face was among these. The search can miss a form's lowest cluster, and the slab, its mesh or a sheet's cell can be too small. A search of twice the effort from another seed, on 25 random pairs whose surface mostly stays intact, ended over 0.1 eV lower for 8 of 129 structures and as much higher for 1 (by at most 1.2 eV, or 11% of that one's binding against free atoms). It found 6 forms that the first hadn't, and missed 3. With a denser mesh (and a metal one layer thicker) or a wider sheet, the binding per atom of 12 clusters of four against free atoms moved by at most 0.09 eV (2%). Heaped less flat moved by at most 0.11 eV (10% of its mean size), but for one case whose new search missed the lowest heap, by 2.0 eV."], "members": [{"member": "Ag", "note": "Its flat form's atoms differ in height by 1.1 Å, so that form isn't a level layer. Its own record lists doubts.", "r²SCAN+rVV10": 0.09, "RPBE": 0.06, "PBEsol": 0.08}, {"member": "Au", "note": "Its own record lists doubts.", "r²SCAN+rVV10": -0.01, "RPBE": -0.02, "PBEsol": 0.01}, {"member": "Bi", "note": "Its flat form's atoms differ in height by 1.4 Å, so that form isn't a level layer. Its own record lists doubts.", "r²SCAN+rVV10": -0.12, "RPBE": -0.11, "PBEsol": -0.13}, {"member": "Cu", "note": "Its own record lists doubts.", "r²SCAN+rVV10": 0.33, "RPBE": 0.19, "PBEsol": 0.26}, {"member": "In", "note": "Its own record lists doubts.", "r²SCAN+rVV10": 0.12, "PBEsol": 0.08}, {"member": "Sn", "note": "A reacted structure lies 1.9 eV lower in r²SCAN+rVV10. Its own record lists doubts.", "r²SCAN+rVV10": -0.01, "RPBE": -0.09, "PBEsol": -0.01}, {"member": "Zn", "note": "Its flat form's atoms differ in height by 0.9 Å, so that form isn't a level layer. Its own record lists doubts.", "r²SCAN+rVV10": 0.28, "RPBE": 0.15, "PBEsol": 0.22}], "agreement": {"margin": 0.04, "all methods": {"on_each_member's_sign": {"agree": 5, "disagree": 0, "too_close_to_tell": 2}, "on_each_pair's_order": {"agree": 17, "disagree": 0, "too_close_to_tell": 4}}, "PBEsol against r²SCAN+rVV10": {"on_each_member's_sign": {"agree": 5, "disagree": 0, "too_close_to_tell": 2}, "on_each_pair's_order": {"agree": 18, "disagree": 0, "too_close_to_tell": 3}, "mean_difference": -0.0243, "mean_absolute_difference_as_percent_of_the_mean_size": 21.9, "mean_absolute_difference_in_changes_between_members_as_percent_of_their_mean_size": 20.4}, "RPBE against r²SCAN+rVV10": {"on_each_member's_sign": {"agree": 4, "disagree": 0, "too_close_to_tell": 2}, "on_each_pair's_order": {"agree": 12, "disagree": 0, "too_close_to_tell": 3}, "mean_difference": -0.0633, "mean_absolute_difference_as_percent_of_the_mean_size": 47.6, "mean_absolute_difference_in_changes_between_members_as_percent_of_their_mean_size": 36.0}}}, {"quantity": "energy per atom over the bulk metal, in eV", "methods_and_checks": ["Slab DFT in our DFT code, on the lowest flat and heaped clusters that a search with learned potentials and DFT found. Each semilocal method relaxed those, and any hybrid's or VASP's values are single points. A positive binding is a gain. One that breaks or much stretches a bond of the slab counts as reacted, and is used only where no other was found, or where most clusters react. A cluster is heaped if an atom sits on top of others, or stands over 1.2 Å above one and clearly further from the slab, so an upright one counts. Any other is called flat, and can be tilted, puckered or even three-dimensional. Either may be a saddle. This method missed our own marks against measurements. In r²SCAN+rVV10, dimers' binding on metals had a median error of 47% (0.09 eV; always guessing the measured median gives 34%), too strong in 6 of 14, with the right sign in 10 of 11 changes over 0.1 eV. Lone atoms' binding, nearly all on metals, had a median error of 26% (0.53 eV; always guessing the measured median gives 15%), too strong in 21 of 26, with the right sign in 48 of 62 changes over 0.1 eV. Whether the flat cluster of six is the lower gave the observed wetting in 50 of 59 pairs, and wrongly said 'wets' in 9 and 'does not wet' in 0, while guessing that metals alone are wetted gets 50. No nitride, silica or passivated face was among these. The search can miss a form's lowest cluster, and the slab, its mesh or a sheet's cell can be too small. A search of twice the effort from another seed, on 25 random pairs whose surface mostly stays intact, ended over 0.1 eV lower for 8 of 129 structures and as much higher for 1 (by at most 1.2 eV, or 11% of that one's binding against free atoms). It found 6 forms that the first hadn't, and missed 3. With a denser mesh (and a metal one layer thicker) or a wider sheet, the binding per atom of 12 clusters of four against free atoms moved by at most 0.09 eV (2%). Heaped less flat moved by at most 0.11 eV (10% of its mean size), but for one case whose new search missed the lowest heap, by 2.0 eV."], "members": [{"member": "Ag", "note": "Its flat form's atoms differ in height by 1.1 Å, so that form isn't a level layer. Its own record lists doubts.", "r²SCAN+rVV10": 0.69, "RPBE": 0.46, "PBEsol": 0.68}, {"member": "Au", "note": "Its own record lists doubts.", "r²SCAN+rVV10": 0.5, "RPBE": 0.26, "PBEsol": 0.48}, {"member": "Cu", "note": "Its own record lists doubts.", "r²SCAN+rVV10": 0.8, "RPBE": 0.7, "PBEsol": 0.8}, {"member": "Zn", "note": "Its flat form's atoms differ in height by 0.9 Å, so that form isn't a level layer. Its own record lists doubts.", "r²SCAN+rVV10": 0.32, "RPBE": 0.24, "PBEsol": 0.32}], "agreement": {"margin": 0.04, "all methods": {"on_each_member's_sign": {"agree": 4, "disagree": 0}, "on_each_pair's_order": {"agree": 5, "disagree": 0, "too_close_to_tell": 1}}, "RPBE against r²SCAN+rVV10": {"on_each_member's_sign": {"agree": 4, "disagree": 0}, "on_each_pair's_order": {"agree": 5, "disagree": 0, "too_close_to_tell": 1}, "mean_difference": -0.163, "mean_absolute_difference_as_percent_of_the_mean_size": 28.1, "mean_absolute_difference_in_changes_between_members_as_percent_of_their_mean_size": 37.4}, "PBEsol against r²SCAN+rVV10": {"on_each_member's_sign": {"agree": 4, "disagree": 0}, "on_each_pair's_order": {"agree": 6, "disagree": 0}, "mean_difference": -0.0075, "mean_absolute_difference_as_percent_of_the_mean_size": 1.3, "mean_absolute_difference_in_changes_between_members_as_percent_of_their_mean_size": 4.3}}}]}